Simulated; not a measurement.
{"formula": "Th6IrCl15", "space_group": "Im-3m", "property": "orbital make-up of the electronic states", "method": {"name": "r²SCAN+rVV10, with Löwdin's projections of the states", "program": "our DFT code", "known_error": "In our tests on 61 crystals, our DFT code and VASP agreed within 0.05 eV on a centre and 1 point on a share nine times in ten, but another choice of orbitals often changes a share by 10 to 60% of itself, and typically moves a centre by 0.1 eV, or by 0.3 for an early metal's d and 0.7 for a metal's p."}, "notes": ["Our DFT code projects the states on free atoms' orbitals, made orthogonal by Löwdin's method, and our own script averages over energy, so counts and shares are approximate.", "A shell's centre is the mean energy of the middle 80% of its filled states, over all its element's atoms, and its marks are the means around their 10% and 90% points. Its count includes its share of the bonds, so a formally empty shell has one too.", "Energies are from the valence-band top, and states are counted down to −12 eV, or −17 for Th 6d and Cl 3p. A shell may have gaps between its marks, so its centre is a mean and needn't be a level. Weight in a distant band can pull a mark far out, and the centre too.", "The shares of the highest filled and the lowest empty state are means over any states that are degenerate with them. Those within 0.3 eV can differ, since a flatter band nearby can outweigh that state.", "In reality the 5f states of Th are much changed by spin–orbit coupling and by correlation, which are left out, so their figures are only a rough guide.", "The rest of the states lies in shells that aren't named, such as most elements' outer s, or in no orbital, as between the atoms. Most metals' empty p shells aren't projected on, so their neighbours' counts and shares take in part of that weight.", "The d shell of Th is wide enough to take in part of the neighbours' states, so its weight in the filled states can be too high.", "The f shell of Th is empty in the free atom, so its count is mixed in from other states, and its weight in the filled states depends much on the projection.", "r²SCAN puts the empty f levels of Th too low, so their share of the lowest empty states can be too high.", "These states are calculated without spin–orbit coupling, which would split Ir 5d, Th 5f and Th 6d."], "caution": "The crystal's structure or ground state is in some doubt; see the notes after the results.", "values": {"filled_shells": {"Th 6d": {"electrons_per_atom": 2.2, "centre_eV": -3.95, "lower_mark_eV": null, "upper_mark_eV": -0.2}, "Th 5f": {"electrons_per_atom": 0.5, "centre_eV": -3.61, "lower_mark_eV": -5.4, "upper_mark_eV": -0.2}, "Ir 5d": {"electrons_per_atom": 7.5, "centre_eV": -3.46, "lower_mark_eV": -3.9, "upper_mark_eV": -3.0}, "Cl 3p": {"electrons_per_atom": 5.3, "centre_eV": -5.15, "lower_mark_eV": -6.1, "upper_mark_eV": -4.4}}, "shares_within_0.3_eV_of_the_valence_band_top_percent": {"Th 6d": 64, "Th 5f": 13, "Cl 3p": 9, "the rest": 15}, "shares_within_0.3_eV_of_the_conduction_band_bottom_percent": {"Th 5f": 54, "Th 6d": 33, "Cl 3p": 6, "Ir 5d": 2, "the rest": 5}, "shares_of_the_highest_filled_state_percent": {"Th 6d": 60, "Th 5f": 16, "Cl 3p": 11, "the rest": 13}, "shares_of_the_lowest_empty_state_percent": {"Th 5f": 64, "Th 6d": 22, "Cl 3p": 8, "the rest": 6}}, "structure": {"cell": {"a": 11.226}, "sites": [["Th", "12e", 0.2494, 0, 0], ["Ir", "2a", 0, 0, 0], ["Cl", "6b", 0, 0.5, 0.5], ["Cl", "24h", 0, 0.2496, 0.2496]], "relaxed_in": "r²SCAN+rVV10", "starting_structure": "a guess, made by putting other elements into another crystal's structure, and relaxing or resizing it with learned potentials"}, "ground_state": {"method": "r²SCAN+rVV10", "program": "our DFT code", "energy_above_hull_meV_per_atom": 6, "magnetic_order": "none"}, "notes_on_the_results": {"notes": ["Part of Th 6d lies far down, among the s bands, which pull its lower mark down to −8.8 eV, so that isn't given as a value.", "The remaining notes are on the crystal's structure and ground state.", "In our tests on compounds of Rh, Ir, Pd, Pt or Au with oxygen or a halogen, so narrow a gap in r²SCAN+rVV10 was typically 45 to 65% narrower than HSE06's, which may itself be too wide."]}, "run_times": {"this_property": ["Our DFT code, r²SCAN+rVV10 single point with density of states (22 atoms, 4×4×4 k-mesh, 7×7×7 k-mesh for the density of states): 31 s on 16 vCPUs (Intel Xeon)."]}}